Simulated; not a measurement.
{"material": "amorphous Si₆₈Sr₃₂ oxynitride with 14% N", "family": "silicate, aluminate and oxynitride glasses", "design": {"Al": 0, "Mg": 0, "Sr": 32, "La": 0, "Y": 0, "Sc": 0, "Ta": 0, "Ti": 0, "nitrogen": 14}, "nominal_atomic_percent": {"Si": 26.46, "Sr": 12.45, "O": 52.54, "N": 8.55}, "method": "One small cell of this glass, which a learned potential quenched from the melt. r²SCAN in the DFT code relaxed the atoms without spin, in a cell whose volume the potential had set, and HSE06 was run on the result. A gap lies between a cell's highest filled and lowest empty levels at Γ, so tail and defect states count. The formation energy is from the elements' crystals and O₂ and N₂ molecules, with no correction. The quench is many orders of magnitude faster than any real melt's, and the glass has no hydrogen or pores, so a deposited film may be denser or lighter. This composition may crystallise, unmix or lose nitrogen when it is really melted.", "check_against_measurements": "None of these values has been checked against measurements.", "atoms_in_the_cell": {"N": 6, "O": 43, "Si": 21, "Sr": 10}, "shows_crystalline_order": false, "formation_energy_ev_per_atom": -2.792, "r2scan_gap_ev": 3.539, "hse06_gap_ev": 4.443, "relaxation": {"converged": true, "steps": 15, "energy_change_ev": -0.188, "largest_force_left_ev_per_angstrom": 0.061}, "structure_from_the_learned_potential": {"cubic_cell_side_angstrom": 10.535, "positions_angstrom": {"N": [[0.92, 4.396, 1.284], [5.5, 8.832, 4.75], [0.477, 7.019, 0.336], [2.026, 9.398, 0.882], [7.8, 0.159, 5.099], [0.182, 2.155, 0.479]], "O": [[7.973, 6.408, 9.482], [6.018, 2.175, 4.519], [9.009, 1.265, 9.09], [6.242, 0.23, 2.816], [0.499, 2.76, 8.312], [2.249, 2.102, 5.27], [7.155, 5.554, 1.271], [4.677, 8.672, 8.002], [2.08, 7.302, 2.66], [1.679, 4.573, 6.707], [1.484, 2.231, 2.853], [3.054, 5.848, 0.36], [2.186, 8.565, 8.737], [5.604, 2.796, 2.025], [10.513, 8.231, 2.689], [6.425, 4.3, 9.484], [7.414, 8.459, 3.288], [6.643, 2.03, 7.0], [2.601, 9.618, 6.43], [5.255, 8.488, 0.046], [8.914, 4.087, 10.369], [8.758, 9.336, 10.113], [9.194, 3.497, 2.479], [1.725, 5.811, 4.514], [1.102, 0.335, 9.2], [10.471, 10.317, 5.971], [6.454, 10.521, 9.225], [8.467, 2.893, 5.336], [3.784, 10.513, 9.605], [3.895, 1.097, 3.324], [1.795, 10.338, 4.014], [1.165, 5.135, 9.144], [9.855, 6.274, 4.147], [7.261, 6.374, 4.854], [1.007, 8.099, 5.123], [3.028, 6.917, 6.808], [3.988, 4.842, 5.336], [9.181, 5.756, 6.669], [8.892, 8.224, 5.703], [3.078, 2.692, 0.839], [5.308, 6.609, 3.081], [3.216, 3.405, 8.483], [8.455, 9.761, 7.604]], "Si": [[6.22, 7.449, 4.084], [5.427, 1.625, 3.074], [1.592, 2.762, 1.278], [2.368, 1.328, 3.894], [0.082, 1.58, 9.436], [7.312, 1.783, 5.557], [7.572, 5.099, 10.339], [8.814, 6.636, 5.396], [1.124, 8.105, 1.444], [1.446, 5.649, 0.176], [3.146, 8.438, 7.409], [9.893, 3.598, 1.063], [1.319, 9.642, 5.402], [1.721, 3.905, 8.221], [8.907, 9.796, 6.054], [8.139, 10.363, 9.087], [5.12, 9.53, 9.382], [0.783, 7.149, 3.815], [6.722, 9.772, 4.081], [2.219, 9.845, 9.844], [2.677, 5.595, 5.847]], "Sr": [[9.921, 7.435, 8.58], [8.395, 3.682, 7.792], [4.096, 8.9, 2.307], [7.15, 4.34, 3.311], [8.472, 7.693, 1.242], [3.516, 5.084, 2.651], [4.885, 6.307, 9.491], [4.965, 2.402, 10.098], [4.268, 2.705, 6.379], [0.134, 3.688, 4.566]]}}, "structure_relaxed_by_dft": {"cubic_cell_side_angstrom": 10.535, "positions_angstrom": {"N": [[0.948, 4.353, 1.286], [5.451, 8.732, 4.825], [0.507, 7.001, 0.352], [2.114, 9.351, 0.88], [7.736, 0.146, 5.04], [0.113, 2.107, 0.543]], "O": [[8.055, 6.338, 9.364], [6.184, 2.301, 4.461], [9.043, 1.236, 9.07], [5.935, 0.193, 2.932], [0.511, 2.769, 8.383], [1.966, 2.146, 5.416], [7.195, 5.658, 1.216], [4.702, 8.683, 7.949], [2.097, 7.247, 2.641], [1.611, 4.631, 6.759], [1.465, 2.32, 2.904], [3.094, 5.783, 0.419], [2.234, 8.591, 8.734], [5.562, 2.772, 1.988], [0.04, 8.298, 2.666], [6.416, 4.303, 9.523], [7.283, 8.474, 3.207], [6.589, 2.01, 6.981], [2.586, 9.661, 6.424], [5.327, 8.42, 10.499], [8.911, 4.086, 10.398], [8.841, 9.269, 9.984], [9.174, 3.554, 2.512], [1.724, 5.839, 4.544], [1.172, 0.371, 9.263], [10.449, 10.329, 5.887], [6.512, 10.483, 9.211], [8.578, 2.795, 5.492], [3.858, 10.496, 9.604], [3.866, 1.573, 3.711], [1.871, 10.426, 4.02], [1.226, 5.144, 9.179], [9.873, 6.335, 4.059], [7.302, 6.353, 4.809], [1.052, 8.147, 5.087], [3.013, 6.945, 6.816], [3.936, 4.804, 5.425], [9.242, 5.726, 6.562], [8.898, 8.227, 5.641], [3.006, 2.44, 0.776], [5.288, 6.503, 3.15], [3.23, 3.408, 8.44], [8.429, 9.822, 7.505]], "Si": [[6.203, 7.408, 4.101], [5.383, 1.716, 3.148], [1.562, 2.696, 1.283], [2.27, 1.47, 4.025], [0.094, 1.57, 9.48], [7.337, 1.785, 5.574], [7.593, 5.127, 10.307], [8.852, 6.641, 5.326], [1.172, 8.095, 1.443], [1.48, 5.629, 0.218], [3.162, 8.477, 7.38], [9.875, 3.598, 1.093], [1.329, 9.697, 5.365], [1.723, 3.91, 8.239], [8.891, 9.801, 5.969], [8.191, 10.328, 9.022], [5.176, 9.501, 9.342], [0.809, 7.183, 3.792], [6.607, 9.731, 4.112], [2.285, 9.853, 9.858], [2.637, 5.597, 5.89]], "Sr": [[10.031, 7.348, 8.555], [8.379, 3.687, 7.798], [4.19, 8.71, 2.201], [7.093, 4.39, 3.188], [8.524, 7.749, 1.22], [3.439, 5.013, 2.739], [4.823, 6.254, 9.402], [4.937, 2.389, 10.08], [4.203, 2.597, 6.338], [0.06, 3.737, 4.628]]}}, "run_times": ["a learned potential's quench at 7 K/ps in LAMMPS, 4 melts to a run, 4 runs (398 to 401 atoms): 2,812 to 3,632 s each on 4 vCPUs (AMD EPYC).", "a learned potential's quench of 6 small cells in LAMMPS (77 atoms): 198 s on 4 vCPUs (AMD EPYC).", "r²SCAN relaxation, 6 runs (77 to 82 atoms): 27 to 88 s each on 16 vCPUs (AMD EPYC, Intel Xeon).", "r²SCAN single point, 6 runs (77 to 82 atoms): 5 to 9 s each on 16 vCPUs (AMD EPYC, Intel Xeon).", "HSE06 single point, 6 runs (77 to 82 atoms): 12 to 34 s each on 16 vCPUs (AMD EPYC, Intel Xeon)."]}